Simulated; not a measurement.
{"formula": "Tl2CaO2", "space_group": "R-3m", "property": "orbital make-up of the electronic states", "method": {"name": "r²SCAN+rVV10, with Löwdin's projections of the states", "program": "our DFT code", "known_error": "In our tests on 61 crystals, our DFT code and VASP agreed within 0.05 eV on a centre and 1 point on a share nine times in ten, but another choice of orbitals often changes a share by 10 to 60% of itself, and typically moves a centre by 0.1 eV, or by 0.3 for an early metal's d and 0.7 for a metal's p."}, "notes": ["Our DFT code projects the states on free atoms' orbitals, made orthogonal by Löwdin's method, and our own script averages over energy, so counts and shares are approximate.", "A shell's centre is the mean energy of the middle 80% of its filled states, over all its element's atoms, and its marks are the means around their 10% and 90% points. Its count includes its share of the bonds, so a formally empty shell has one too.", "What a shell has below the lowest energy that is counted, as in the 2s bands of N, O and F, is left out, so its count can be short.", "Energies are from the valence-band top, and states are counted down to −12 eV, or −17 for Tl 6s. A shell may have gaps between its marks, so its centre is a mean and needn't be a level. Weight in a distant band can pull a mark far out, and the centre too.", "The shares of the highest filled and the lowest empty state are means over any states that are degenerate with them. Those within 0.3 eV can differ, since a flatter band nearby can outweigh that state.", "The rest of the states lies in shells that aren't named, such as most elements' outer s, or in no orbital, as between the atoms. Most metals' empty p shells aren't projected on, so their neighbours' counts and shares take in part of that weight.", "The empty d shell of Ca is projected on for the shares, and not for the counts.", "The d shell of Ca is wide enough to take in part of the neighbours' states, so its weight in the filled states can be too high.", "These states are calculated without spin–orbit coupling, which would split Tl 6p.", "The remaining notes are on the crystal's structure and ground state.", "The gap in r²SCAN+rVV10 is typically 20 to 30% too narrow, by our tests."], "structure": {"cell": {"a": 3.451, "c": 27.499}, "sites": [["Tl", "6c", 0, 0, 0.2289], ["Ca", "3a", 0, 0, 0], ["O", "6c", 0, 0, 0.3804]], "relaxed_in": "r²SCAN+rVV10", "starting_structure": "a guess, made by putting other elements into another crystal's structure, and relaxing or resizing it with learned potentials"}, "values": {"filled_shells": {"Tl 6s": {"electrons_per_atom": 1.6, "centre_eV": -3.8, "lower_mark_eV": -6.1, "upper_mark_eV": -0.3}, "Tl 6p": {"electrons_per_atom": 1.0, "centre_eV": -2.7, "lower_mark_eV": -6.1, "upper_mark_eV": -0.7}, "O 2p": {"electrons_per_atom": 5.1, "centre_eV": -1.76, "lower_mark_eV": -4.0, "upper_mark_eV": -0.6}}, "shares_within_0.3_eV_of_the_valence_band_top_percent": {"O 2p": 51, "Tl 6s": 36, "Tl 6p": 8, "Ca 3d": 3, "the rest": 2}, "shares_within_0.3_eV_of_the_conduction_band_bottom_percent": {"Tl 6p": 63, "O 2p": 24, "Tl 6s": 4, "Ca 3d": 1, "the rest": 8}, "shares_of_the_highest_filled_state_percent": {"O 2p": 54, "Tl 6s": 36, "Tl 6p": 8, "the rest": 2}, "shares_of_the_lowest_empty_state_percent": {"Tl 6p": 63, "O 2p": 25, "Tl 6s": 5, "the rest": 8}}, "ground_state": {"method": "r²SCAN+rVV10", "program": "our DFT code", "energy_above_hull_meV_per_atom": 0, "magnetic_order": "none"}, "run_times": {"this_property": ["Our DFT code, r²SCAN+rVV10 single point with density of states, 2 runs (5 atoms, 9×9×9 k-mesh, 19×19×19 k-mesh for the density of states): 21 to 26 s each on 16 vCPUs (Intel Xeon).", "Of these, the runs added for the analysis of the shells (methods run: r²SCAN+rVV10) used 5.6 vCPU-minutes.", "Of these, the runs added for the analysis of the band edges (methods run: r²SCAN+rVV10) used 6.9 vCPU-minutes.", "A calculation may also rest on runs that weren't added for it."]}}